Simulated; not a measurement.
{"reaction": "SnCl4 + Al(C2H5)3 → Sn(C2H5)Cl3 + Al(C2H5)2Cl", "what": "Exchange of ligands in the gas: Cl on Sn changes places with C2H5 on the Al of Al(C2H5)3.", "about": "One reaction of two uncharged molecules in the gas. The first is a precursor for atomic layer or chemical vapour deposition, a fragment of one or the product of its earlier exchanges, and the other a co-reactant, etchant, by-product or radical that it may meet. Such reactions run where doses overlap, and are only analogues of those on a surface. The reaction was listed by rule, so the same pair may react faster in another way, and its molecules may never have been made. Each is taken as a monomer, though some, such as BH3 and many of Al's, dimerise. Formulas show which atoms are joined, and no multiple bonds.", "method": {"program": "PySCF 2.15.1, in Gaussian basis sets with density fitting. Elements beyond Kr have scalar-relativistic core potentials, and lighter ones no relativity.", "search": "The learned potential OrbMol-v2 searched each molecule's shapes, conformers and spins. It sought the path from random guesses with the bonds half made, and by drawing the free molecules together, and followed each saddle down on both sides. Isomers of one complex are taken to interconvert freely.", "structures": "The lowest few forms of each molecule and the lowest path's saddles were relaxed in ωB97X-D3(BJ), in def2-TZVP with def2-SVP on C and H. So were that path's intermediates, and the reactants' complex and the deepest one where the potential binds them by over 34 kJ/mol, in one whole spin. That functional also gave the harmonic vibrations (by finite differences), the dipoles, the Mayer bond orders and the Hirshfeld charges, whose free atoms are spherical, spin-restricted Hartree–Fock ones.", "energies": "Single points on those structures in def2-TZVPD, with no counterpoise correction. ωB97M-V is the main method, and each molecule has the spin that is lowest in it. Open shells are unrestricted, and so is a singlet saddle, pair's complex or molecule with a partly filled d shell, where ωB97X-D3(BJ) finds that lower. Those states were tested for stability only in that functional, from which the others start. The d⁰ molecules of Cr, Ru and Os were tested too, unless a doubt says otherwise, but are taken as open shells only where all four functionals prefer that by 8 kJ/mol or more, since exact exchange favours it. Other singlet molecules are restricted and untested. r²SCAN has no exact exchange, and usually puts barriers too low. Spin–orbit coupling is left out, but for the levels of free O, OH and halogen atoms, which are from separate first-order PBE0 runs in our DFT code.", "CCSD(T)": "On restricted Hartree–Fock orbitals with a frozen core, in def2-TZVPP, plus MP2's change on going to def2-QZVPP. It isn't extrapolated to a complete basis. Transition metals' outer s and p shells, and the d shells of Ga to Br and In to I, are correlated in these valence bases with no counterpoise correction, which overbinds their saddles and complexes (by up to 26 kJ/mol, or 39%, in a few tests in MP2).", "thermal_terms": "Ideal gases at 1 bar, of rigid rotors with unscaled harmonic vibrations, each in one conformer. The entropy of modes under about 100 cm⁻¹ is damped by Grimme's formula. All the methods share these terms.", "rates": "Transition-state theory from the free reactants over each saddle, with Eckart's tunnelling. That is in series with their meeting, as hard spheres 5 Å across, and with the products' parting, by detailed balance with such a meeting (or for a single product, with its falling apart at kT/h). They're forward rates, in the limit of high pressure, with any complex in a steady state. An error of 10 kJ/mol changes one eightfold at 300 °C. The shared entropies' error can be tenfold too, and isn't in the spread."}, "known_errors": ["Against measurements on small molecules, ωB97M-V missed three of our five marks. Its reaction enthalpies are off by 7 kJ/mol on average (8%) in 27 cases with no transition metal, which passed, and by 20 (24%) in 14 with one, which missed. Its 16 rates of abstraction are off threefold on average, which passed. Its 12 other rates are off twentyfold, and their changes between like cases by 106%, which missed. The worst are its only two of transition metals: Ti(NMe2)4 with NH3 is ten million times too slow, for no known reason, and Fe(CO)4 with H2, which changes spin, 20,000 times too fast. Its 20 activation energies are off by 7 kJ/mol (42%), which missed. In that order CCSD(T), which lacks that Ti case, is off by 6%, 16%, elevenfold, eightfold and 21%. Four more cases have no calculated rate. Nearly all the rates are of silanes and germanes, and none is of Mo, W, Ru, Rh or Ir, nor of an exchange between centres, a silylation, an addition to an oxo or a transfer of O.", "In 47 random cases with a rate, most of them small, a separate search from other random starts gave one over ten times higher in 1 (2%), by 300,000 times, and over ten times lower in 2.", "DFT refines only the potential's lowest saddle for a stage, unless that fails. "], "molecules": {"SnCl4": {"spin": "singlet", "reacting_bonds": ["Sn–Cl 2.28 Å, order 1.04"], "charges_e": ["Sn +0.56"], "dipole_D": 0.02, "symmetry_number": 12}, "Al(C2H5)3": {"spin": "singlet", "reacting_bonds": ["Al–C 1.96 Å, order 1.03"], "charges_e": ["Al +0.57"], "dipole_D": 0.0, "symmetry_number": 3}, "Sn(C2H5)Cl3": {"spin": "singlet", "reacting_bonds": ["Sn–C 2.11 Å, order 1.02"], "charges_e": ["Sn +0.54"], "dipole_D": 3.71, "symmetry_number": 1}, "Al(C2H5)2Cl": {"spin": "singlet", "reacting_bonds": ["Al–Cl 2.11 Å, order 1.14"], "charges_e": ["Al +0.56"], "dipole_D": 2.16, "symmetry_number": 2}}, "reaction_enthalpy_at_298_K_kJ_mol": {"ωB97M-V": -118.2, "PW6B95-D3(BJ)": -118.5, "PBE0-D3(BJ)": -118.8, "r²SCAN-D4": -119.6, "CCSD(T)": -122.2, "range": "4.0 kJ/mol, 3% of their mean size", "signs": "agree"}, "of_which_zero_point_kJ_mol": 4.7, "reaction_entropy_at_298_K_J_mol_K": 18.9, "ωB97M-V_reaction_free_energy_at_1_bar_kJ_mol": {"100 °C": -125.3, "200 °C": -127.2, "300 °C": -129.0, "400 °C": -130.9}, "paths": [{"whole_spin": "singlet", "tries": 208, "path": "The lowest found. A lower one may exist.", "stages": [{"saddle_between": "the reactants' complex and the products' complex, by descents in DFT", "imaginary_mode_cm-1": "68i", "enthalpy_over_the_free_reactants_at_298_K_kJ_mol": {"ωB97M-V": -14.0, "PW6B95-D3(BJ)": -18.3, "PBE0-D3(BJ)": -15.8, "r²SCAN-D4": -14.4, "range": "4.3 kJ/mol, 28% of their mean size", "signs": "agree"}, "of_which_zero_point_kJ_mol": 7.1, "entropy_at_298_K_J_mol_K": -186.2, "parting": ["Sn–Cl 2.33 Å, order 0.83", "Al–C 2.00 Å, order 0.89"], "forming": ["Sn–C 3.01 Å, order 0.19", "Al–Cl 2.51 Å, order 0.33"], "charge_on_the_first_reactants_atoms_e": 0.17, "structure_Å": "Sn 0.00 0.00 0.00; Cl -0.62 2.17 -0.27; Cl 1.20 -1.04 -1.63; Cl 0.65 -0.66 2.14; Cl -2.02 -1.10 -0.07; Al 2.35 1.18 2.10; C 1.29 2.56 3.00; H 1.82 3.53 2.92; H 0.32 2.73 2.48; C 1.04 2.23 4.48; H 0.45 3.00 5.00; H 1.99 2.11 5.03; H 0.49 1.28 4.59; C 3.78 0.24 3.06; H 3.33 -0.22 3.96; H 4.50 0.98 3.46; C 4.52 -0.82 2.24; H 5.05 -0.37 1.38; H 5.27 -1.37 2.83; H 3.83 -1.57 1.81; C 2.70 1.32 0.14; H 3.31 0.45 -0.18; H 2.02 1.53 -0.69; C 3.61 2.57 0.27; H 4.21 2.74 -0.64; H 3.01 3.48 0.45; H 4.33 2.48 1.11"}], "lowest_complexes_found": [{"what": "the products' complex", "enthalpy_over_the_free_reactants_at_298_K_kJ_mol": {"ωB97M-V": -175.7, "PW6B95-D3(BJ)": -179.1, "PBE0-D3(BJ)": -177.8, "r²SCAN-D4": -176.0, "range": "3.4 kJ/mol, 2% of their mean size", "signs": "agree"}, "entropy_at_298_K_J_mol_K": -170.3, "parting": ["Sn–Cl 2.93 Å, order 0.29", "Al–C 4.13 Å, order 0.00"], "forming": ["Sn–C 2.11 Å, order 1.03", "Al–Cl 2.20 Å, order 0.82"], "other_bonds_between_the_two": ["Cl–Al 2.40 Å, order 0.47"], "charge_on_the_first_reactants_atoms_e": -0.07}, {"what": "the reactants' complex", "enthalpy_over_the_free_reactants_at_298_K_kJ_mol": {"ωB97M-V": -27.3, "PW6B95-D3(BJ)": -30.0, "PBE0-D3(BJ)": -26.1, "r²SCAN-D4": -22.8, "range": "7.2 kJ/mol, 27% of their mean size", "signs": "agree"}, "entropy_at_298_K_J_mol_K": -164.5, "parting": ["Sn–Cl 2.31 Å, order 0.91", "Al–C 1.97 Å, order 1.02"], "forming": ["Sn–C 3.70 Å, order 0.02", "Al–Cl 2.68 Å, order 0.22"], "charge_on_the_first_reactants_atoms_e": 0.22}]}], "rates": {"°C": [100, 200, 300, 400], "log10_rate_constant_cm3_per_molecule_and_s": {"ωB97M-V": [-14.2, -14.5, -14.6, -14.7], "PW6B95-D3(BJ)": [-13.6, -14.0, -14.2, -14.4], "PBE0-D3(BJ)": [-14.0, -14.3, -14.5, -14.6], "r²SCAN-D4": [-14.2, -14.5, -14.6, -14.7], "range": [0.6, 0.5, 0.4, 0.3]}, "ωB97M-V_log10_chance_per_collision": [-4.6, -4.9, -5.1, -5.2], "ωB97M-V_limited_at_300_°C_by": "a saddle", "ωB97M-V_tunnelling_factor_at_the_highest_saddle": [1.0, 1.0, 1.0, 1.0]}, "doubts": ["Some of these results are doubtful; see the notes after them."], "notes_on_the_results": {"doubts": ["Its highest saddle lies below the free reactants in electronic energy, where transition-state theory overstates the rate. No barrier was sought on the way into the complex before it."]}, "run_times": ["search over shapes, conformers and spins, with the learned potential OrbMol-v2, 4 runs (5 to 22 atoms): 13 to 98 s each on 4 vCPUs (AMD EPYC, Intel Xeon).", "ωB97X-D3(BJ) relaxations and vibrations, and single points in four functionals, in PySCF, 4 runs (5 to 22 atoms): 148 to 856 s each on 8 vCPUs (AMD EPYC, Intel Xeon).", "search for a reaction's path, with the learned potential OrbMol-v2, 2 runs (27 atoms): 1,042 to 1,352 s each on 16 vCPUs (AMD EPYC).", "ωB97X-D3(BJ) saddle search and vibrations, and single points in four functionals, in PySCF (27 atoms): 7,151 s on 16 vCPUs (Intel Xeon).", "ωB97X-D3(BJ) relaxation of a complex, its vibrations, and single points in four functionals, in PySCF, 2 runs (27 atoms): 3,179 to 5,093 s each on 16 vCPUs (AMD EPYC).", "CCSD(T) in a triple-zeta basis, and MP2 in that and a quadruple-zeta one, in PySCF (5 atoms): 290 s on 8 vCPUs (AMD EPYC).", "CCSD(T) in a triple-zeta basis, and MP2 in that and a quadruple-zeta one, in PySCF (22 atoms): 1,993 s on 32 vCPUs (AMD EPYC).", "CCSD(T) in a triple-zeta basis, and MP2 in that and a quadruple-zeta one, in PySCF, 2 runs (11 to 16 atoms): 795 to 1,083 s each on 16 vCPUs (AMD EPYC)."]}